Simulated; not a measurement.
{"formula": "Cs2Rb3AtO6", "space_group": "C2/m", "property": "Bader charges", "method": {"name": "r²SCAN, with Bader's analysis of the density", "program": "our DFT code", "known_error": "In our tests on over 100 crystals, our DFT code's and VASP's mean charges of an element differed by 0.01 e in the median, and by about 0.3 e at most, in perchlorates, where our DFT code's match a calculation with all the electrons."}, "notes": ["A Bader charge is not an oxidation state: in a salt it's usually smaller, and in an alloy it also counts how the atoms share the space.", "Our own script averages the atoms' charges, and gives any maximum of the density on a bond between two like atoms of a non-metal or metalloid to those atoms.", "The values leave out spin–orbit coupling.", "The remaining notes are on the crystal's structure and ground state.", "Nearly all the compounds of At from which the hull is built are copies of like elements' compounds, so a missing competing phase is likelier than usual.", "Spin–orbit coupling, left out unless a result names it, is strong in At. In our r²SCAN tests it raised four astatides' formation energies by 0.2 eV per At atom, lowered KAtF₄'s by as much, and narrowed the astatides' gaps by up to 0.9 eV.", "The gap in r²SCAN is typically 20 to 30% too narrow, by our tests."], "structure": {"cell": {"a": 6.894, "b": 11.811, "c": 6.851, "beta": 112.02}, "sites": [["Cs", "4g", 0, 0.3232, 0], ["Rb", "2a", 0, 0, 0], ["Rb", "4h", 0, 0.1653, 0.5], ["At", "2d", 0, 0.5, 0.5], ["O", "4i", 0.3289, 0, 0.6841], ["O", "8j", 0.1886, 0.3789, 0.6853]], "relaxed_in": "r²SCAN", "starting_structure": "a guess, made by putting other elements into another crystal's structure, with its cell estimated from like compounds, by learned potentials and a fit to DFT's volumes"}, "values": {"mean_charges_e": {"Cs": 0.83, "Rb": 0.84, "At": 3.21, "O": -1.23}, "mean_basin_volumes_Å3": {"Cs": 34.0, "Rb": 26.0, "At": 11.8, "O": 16.8}}, "ground_state": {"method": "r²SCAN", "program": "our DFT code", "energy_above_hull_meV_per_atom": 0, "magnetic_order": "none"}, "run_times": {"this_property": ["Our DFT code, r²SCAN single point with Bader charges (12 atoms, 160 k-points): 43 s on 4 vCPUs (Intel Xeon)."]}}